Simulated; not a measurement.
{"formula": "CaHf4(PO4)6", "space_group": "R-3", "property": "phonon spectrum", "method": {"name": "harmonic phonons by finite displacements in r²SCAN", "program": "The DFT code for the forces and phonopy 4.13 for the interpolation, with our own scripts for the force constants and sums", "known_error": "In our tests of r²SCAN on insulators without moments, the highest optical frequency at Γ, without any longitudinal shift, was typically 1.3% from the measured one (91 crystals) and the entropy at 298 K 1.2% (62), with nine in ten within about 6 and 4%, but one soft polar mode was 30% too low."}, "notes": ["The force constants are from frozen waves at 4 distinct wavevectors, on a superlattice that is at least 17 Å across.", "The LO–TO splitting is from Born charges and ε∞ found by perturbation theory with r²SCAN.", "The optical frequencies at Γ are without the shift of the longitudinal modes.", "The sums over the modes are given whether or not the crystal survives to each temperature, and leave out anharmonicity and thermal expansion.", "An instability between the calculated wavevectors could be missed, as could a weak one to a uniform strain.", "The Debye temperature is that of a Debye spectrum with the same mean frequency, and can lie far from the usual one, which rests on the sound waves.", "The dispersion's lines are in the reciprocal axes of the conventional cell, and run from Γ up to the wave that doubles the primitive cell. A point with * is interpolated, which is least sure for the lowest branches, and can make a real mode imaginary. At ζ = 0 the longitudinal modes have their shift for that direction. Only the lowest and the highest modes are listed, and … stands for the rest.", "Wavevectors q are in the reciprocal axes of the conventional cell.", "The values leave out spin–orbit coupling.", "The remaining notes are on the crystal's structure and ground state.", "The gap in r²SCAN is typically 20 to 30% too narrow, by our tests."], "values": {"has_imaginary_modes": false, "highest_frequency_cm-1": 1257, "optical_frequencies_at_gamma_cm-1": [58, 58, 79, 80, 80, 103, 103, 105, 112, 112, 120, 126, 126, 135, 135, 135, 149, 152, 152, 159, 161, 196, 196, 199, 205, 206, 206, 221, 221, 225, 235, 246, 246, 251, 251, 264, 271, 271, 273, 279, 279, 284, 310, 314, 314, 325, 325, 373, 375, 375, 407, 407, 419, 419, 420, 424, 433, 436, 438, 438, 545, 545, 547, 547, 559, 567, 574, 574, 578, 579, 590, 590, 636, 637, 637, 649, 649, 662, 974, 974, 981, 981, 1020, 1027, 1032, 1032, 1035, 1035, 1065, 1065, 1065, 1066, 1066, 1071, 1081, 1081, 1083, 1083, 1092, 1180, 1222, 1243], "highest_longitudinal_frequency_at_gamma_cm-1": 1257, "frequencies_at_zone_boundary_cm-1": {"q = (1/2, 0, 1/2)": [42, 51, 52, 70, 72, 78, 83, 85, 91, 94, 98, 107, 118, 118, 120, 122, 132, 136, 141, 146, 146, 169, 177, 178, 187, 192, 193, 196, 201, 208, 211, 218, 223, 227, 244, 244, 249, 259, 263, 269, 275, 281, 285, 292, 296, 314, 315, 336, 338, 343, 346, 383, 385, 403, 403, 414, 418, 428, 429, 432, 434, 440, 440, 547, 547, 554, 554, 559, 559, 576, 577, 580, 580, 588, 589, 636, 637, 644, 645, 653, 660, 974, 978, 988, 992, 1020, 1022, 1033, 1035, 1037, 1039, 1065, 1068, 1068, 1070, 1071, 1071, 1079, 1080, 1087, 1087, 1176, 1204, 1235, 1238], "q = (0, 1/2, 1)": [50, 52, 53, 62, 70, 72, 77, 80, 86, 92, 96, 96, 103, 108, 112, 120, 125, 135, 145, 161, 165, 169, 173, 186, 191, 194, 199, 199, 204, 208, 216, 219, 225, 226, 244, 245, 247, 261, 262, 270, 271, 279, 286, 286, 289, 314, 315, 328, 331, 342, 350, 385, 390, 391, 401, 416, 417, 429, 431, 432, 436, 438, 441, 545, 548, 554, 555, 559, 561, 574, 578, 581, 583, 585, 587, 636, 643, 646, 648, 650, 661, 977, 979, 983, 988, 1017, 1023, 1034, 1034, 1040, 1045, 1064, 1064, 1068, 1068, 1072, 1074, 1076, 1078, 1085, 1087, 1172, 1202, 1228, 1249], "q = (0, 0, 3/2)": [64, 64, 66, 66, 70, 84, 84, 85, 85, 86, 101, 114, 114, 120, 120, 126, 128, 140, 141, 141, 153, 153, 164, 179, 198, 199, 199, 203, 206, 206, 214, 214, 222, 244, 244, 244, 245, 245, 254, 268, 268, 280, 283, 283, 288, 317, 317, 318, 318, 382, 388, 390, 390, 394, 394, 415, 425, 426, 426, 428, 432, 432, 440, 548, 548, 550, 550, 562, 564, 574, 581, 581, 581, 585, 585, 640, 640, 645, 645, 657, 662, 976, 976, 977, 977, 1016, 1034, 1034, 1035, 1035, 1051, 1064, 1064, 1068, 1068, 1074, 1074, 1080, 1080, 1084, 1084, 1179, 1183, 1235, 1256]}, "dispersion_cm-1": {"(ζ, 0, 0)": {"ζ = 0": [0, 0, 0, 58, 58, 79, 80, 82, 103, 103, 105, 111, 112, 120, 126, 126, 135, 135, 139, 149, "…", 1092, 1180, 1206, 1222, 1243], "ζ = 3/4*": [48, 56, 62, 63, 68, 75, 77, 90, 92, 99, 101, 104, 109, 112, 120, "…", 1087, 1168, 1201, 1229, 1252], "ζ = 3/2": [50, 52, 53, 62, 70, 72, 77, 80, 85, 92, 96, 96, 103, 108, 112, "…", 1087, 1172, 1202, 1228, 1249]}, "(ζ, ζ, 0)": {"ζ = 0": [0, 0, 0, 58, 58, 79, 80, 82, 103, 103, 105, 111, 112, 120, 126, 126, 135, 135, 139, 149, "…", 1092, 1180, 1206, 1222, 1243], "ζ = 1/3*": [43, 48, 53, 63, 69, 70, 79, 83, 89, 93, 96, 103, 105, 108, 123, "…", 1087, 1177, 1201, 1231, 1244], "ζ = 1/2": [50, 53, 53, 62, 70, 72, 77, 80, 85, 92, 96, 96, 103, 108, 112, "…", 1087, 1172, 1202, 1228, 1249]}, "(0, 0, ζ)": {"ζ = 0": [0, 0, 0, 58, 58, 79, 80, 80, 103, 103, 105, 111, 111, 121, 126, 126, 135, 135, 135, 151, 152, 152, 161, 161, "…", 1092, 1123, 1222, 1225, 1257], "ζ = 3/4*": [42, 42, 55, 63, 63, 77, 77, 78, 101, 101, 106, 112, 112, 115, 122, 122, 134, 137, 137, 147, 154, 154, 163, "…", 1084, 1084, 1144, 1211, 1230, 1257], "ζ = 3/2": [64, 64, 66, 66, 70, 84, 84, 85, 85, 86, 101, 114, 114, 120, 120, 126, 128, 140, 141, 141, 153, 153, 164, "…", 1084, 1084, 1179, 1183, 1235, 1256]}}, "density_of_states": {"bin_width_cm-1": 100, "percent_of_modes": [10, 16, 17, 8, 9, 11, 6, 0, 0, 4, 15, 1, 3]}, "mean_frequency_cm-1": 486, "mean_frequency_by_element_cm-1": {"Ca": 165, "Hf": 165, "P": 662, "O": 509}, "debye_temperature_of_the_mean_frequency_K": 932, "widest_gap_cm-1": 311, "branch_groups": [{"branches": 45, "range_cm-1": [0, 296], "kinetic_energy_percent": {"O": 60, "Hf": 24}}, {"branches": 18, "range_cm-1": [310, 442], "kinetic_energy_percent": {"O": 90}}, {"branches": 6, "range_cm-1": [544, 567], "kinetic_energy_percent": {"O": 62, "P": 37}}, {"branches": 6, "range_cm-1": [574, 590], "kinetic_energy_percent": {"O": 61, "P": 37}}, {"branches": 6, "range_cm-1": [636, 663], "kinetic_energy_percent": {"O": 67, "P": 32}}, {"branches": 4, "range_cm-1": [974, 1003], "kinetic_energy_percent": {"O": 65, "P": 35}}, {"branches": 6, "range_cm-1": [1015, 1052], "kinetic_energy_percent": {"O": 68, "P": 32}}, {"branches": 10, "range_cm-1": [1063, 1092], "kinetic_energy_percent": {"O": 79, "P": 20}}, {"branches": 4, "range_cm-1": [1123, 1257], "kinetic_energy_percent": {"O": 67, "P": 33}}], "zero_point_energy_meV_per_atom": 90.4, "vibrational_free_energy_meV_per_atom": {"50 K": 90, "100 K": 88, "200 K": 79, "298 K": 64, "600 K": -14, "1000 K": -169}, "vibrational_entropy_J_per_K_mol_atoms": {"50 K": 1.6, "100 K": 5.1, "200 K": 12.0, "298 K": 17.9, "600 K": 31.3, "1000 K": 42.8}, "isochoric_heat_capacity_J_per_K_mol_atoms": {"50 K": 3.1, "100 K": 7.3, "200 K": 12.9, "298 K": 16.4, "600 K": 21.5, "1000 K": 23.5}, "isochoric_specific_heat_at_298_K_J_per_g_K": 0.433, "mean_on_site_force_constant_N_per_m": {"Ca": 85, "Hf": 429, "P": 1033, "O": 361}, "rms_displacement_along_one_axis_at_298_K_Å": {"Ca": 0.12, "Hf": 0.066, "P": 0.073, "O": 0.116}, "rms_displacement_along_one_axis_at_0_K_Å": {"Ca": 0.058, "Hf": 0.029, "P": 0.039, "O": 0.063}, "rms_displacement_by_axis_at_298_K_Å": {"Ca": {"c": 0.073, "perpendicular to c": 0.138}, "Hf": {"c": 0.063, "perpendicular to c": 0.068}, "P": {"c": 0.078, "perpendicular to c": 0.07}, "O": {"c": 0.118, "perpendicular to c": 0.115}}}, "structure": {"cell": {"a": 8.798, "c": 22.595}, "sites": [["Ca", "3a", 0, 0, 0], ["Hf", "6c", 0, 0, 0.1482], ["Hf", "6c", 0, 0, 0.3602], ["P", "18f", 0.0096, 0.2923, 0.7474], ["O", "18f", 0.0064, 0.1958, 0.8043], ["O", "18f", 0.0097, 0.8282, 0.9162], ["O", "18f", 0.0438, 0.2131, 0.4088], ["O", "18f", 0.0456, 0.2099, 0.6938]], "relaxed_in": "r²SCAN", "starting_structure": "a guess, made by putting other elements into another crystal's structure, and relaxing or resizing it with learned potentials"}, "ground_state": {"method": "r²SCAN", "program": "dft", "energy_above_hull_meV_per_atom": 0, "magnetic_order": "none"}, "notes_on_the_results": {"notes": ["The zone's boundary is listed only where a wave doubles the cell. The softest mode there has 53% of its kinetic energy on O and 33% on Hf. O moves furthest."]}, "run_times": {"this_property": ["r²SCAN single point (35 atoms, 32 k-points): 26 s on 4 vCPUs (AMD EPYC).", "r²SCAN single point, 163 runs: from 15 s (35 atoms, 32 k-points) to 47 s (70 atoms, 16 k-points) on 16 vCPUs (AMD EPYC), summing to 81 min.", "r²SCAN DFPT permittivity and Born charges with their ground state (35 atoms, 25 k-points, further k-points of its own for the field's response): 26 s on 16 vCPUs (AMD EPYC).", "phonopy, phonon spectrum and thermal properties from given force constants (35 atoms): 19 s on 4 vCPUs (AMD EPYC).", "phonopy, phonon density of states from given force constants (35 atoms): 9 s on 4 vCPUs (AMD EPYC).", "phonopy, phonon dispersion from given force constants (35 atoms): 3 s on 4 vCPUs (AMD EPYC).", "Together these used 22 vCPU-hours."]}}